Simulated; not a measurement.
{"series": "Adsorption of the methylaluminium chlorides on a free monolayer of WSe₂", "what_changes": "the number of Cl", "about": "These values are gathered from the members' own records, and the series may have further members that aren't given here. A pair of members is compared in the methods that have both. The methods disagree on it if two put it in opposite orders, each by more than any stated margin, and it's otherwise too close to tell if one is within that margin. Signs are counted likewise. A percentage is null where the mean size is within the margin. Agreement between methods doesn't show that they're right.", "quantities": [{"quantity": "adsorption energy, in eV", "methods_and_checks": ["Plane-wave PAW DFT, with one adsorbate in a periodic slab's cell. A learned potential proposed the poses, r²SCAN+rVV10 relaxed the best, and the other functionals took its lowest structure, which they relaxed again on metals and left as it was elsewhere, so another form may be lower in them. Each value is for the lowest structure found in which the adsorbate stays whole, counted from the clean slab and the free adsorbate, and is negative for binding. A member that reacted in every start, or in effect in its lowest structure, is missing. Reactions weren't searched for and no barrier was calculated, so a member with no remark on a lower product may be only metastable too. Members can also differ in their cell, as each one's coverage shows, and unlike surfaces in their slab's thickness and in how fully they're ended."], "members": [{"member": "AlMe3", "note": "0.7 per nm²; Al partly bonded to the surface's Se at 2.97 Å; counted from the monomer, though its vapour can be largely dimers; its class is unchecked against measurements", "r²SCAN+rVV10": -0.54, "rev-vdW-DF2": -0.49, "RPBE-D3": -0.63, "HSE06-D3": -0.83, "ωB97M-V": -0.62}, {"member": "AlMe2Cl", "note": "0.7 per nm²; Al partly bonded to the surface's Se at 2.90 Å; counted from the monomer, though its vapour can be largely dimers; its class is unchecked against measurements", "r²SCAN+rVV10": -0.57, "rev-vdW-DF2": -0.52, "RPBE-D3": -0.67, "HSE06-D3": -0.9, "ωB97M-V": -0.65}, {"member": "AlCl3", "note": "0.7 per nm²; Al bonded to the surface's Se at 2.67 Å; counted from the monomer, though its vapour can be largely dimers; its class is unchecked against measurements", "r²SCAN+rVV10": -0.76, "rev-vdW-DF2": -0.69, "RPBE-D3": -0.86, "HSE06-D3": -1.15, "ωB97M-V": -0.82}], "agreement": {"margin": 0.05, "all methods": {"on_each_member's_sign": {"agree": 3, "disagree": 0}, "on_each_pair's_order": {"agree": 2, "disagree": 0, "too_close_to_tell": 1}}, "rev-vdW-DF2 against r²SCAN+rVV10": {"on_each_member's_sign": {"agree": 3, "disagree": 0}, "on_each_pair's_order": {"agree": 2, "disagree": 0, "too_close_to_tell": 1}, "mean_difference": 0.0567, "mean_absolute_difference_as_percent_of_the_mean_size": 9.1, "mean_absolute_difference_in_changes_between_members_as_percent_of_their_mean_size": 9.1}, "RPBE-D3 against r²SCAN+rVV10": {"on_each_member's_sign": {"agree": 3, "disagree": 0}, "on_each_pair's_order": {"agree": 2, "disagree": 0, "too_close_to_tell": 1}, "mean_difference": -0.0967, "mean_absolute_difference_as_percent_of_the_mean_size": 15.5, "mean_absolute_difference_in_changes_between_members_as_percent_of_their_mean_size": 4.5}, "HSE06-D3 against r²SCAN+rVV10": {"on_each_member's_sign": {"agree": 3, "disagree": 0}, "on_each_pair's_order": {"agree": 2, "disagree": 0, "too_close_to_tell": 1}, "mean_difference": -0.337, "mean_absolute_difference_as_percent_of_the_mean_size": 54.0, "mean_absolute_difference_in_changes_between_members_as_percent_of_their_mean_size": 45.5}, "ωB97M-V against r²SCAN+rVV10": {"on_each_member's_sign": {"agree": 3, "disagree": 0}, "on_each_pair's_order": {"agree": 2, "disagree": 0, "too_close_to_tell": 1}, "mean_difference": -0.0733, "mean_absolute_difference_as_percent_of_the_mean_size": 11.8, "mean_absolute_difference_in_changes_between_members_as_percent_of_their_mean_size": 9.1}}}]}